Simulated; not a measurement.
{"material": "amorphous Si₄₆Al₄₁Y₁₃ oxide", "family": "silicate, aluminate and oxynitride glasses", "design": {"Al": 41, "Mg": 0, "Sr": 0, "La": 0, "Y": 13, "Sc": 0, "Ta": 0, "Ti": 0, "nitrogen": 0}, "nominal_atomic_percent": {"Si": 16.85, "Al": 15.02, "Y": 4.76, "O": 63.37}, "method": "One small cell of this glass, which a learned potential quenched from the melt. r²SCAN in the DFT code relaxed the atoms without spin, in a cell whose volume the potential had set, and HSE06 was run on the result. A gap lies between a cell's highest filled and lowest empty levels at Γ, so tail and defect states count. The formation energy is from the elements' crystals and O₂ and N₂ molecules, with no correction. The quench is many orders of magnitude faster than any real melt's, and the glass has no hydrogen or pores, so a deposited film may be denser or lighter. This composition may crystallise or unmix when it is really melted.", "check_against_measurements": "None of these values has been checked against measurements.", "atoms_in_the_cell": {"Al": 12, "O": 50, "Si": 13, "Y": 4}, "shows_crystalline_order": false, "formation_energy_ev_per_atom": -3.122, "r2scan_gap_ev": 4.9, "hse06_gap_ev": 6.016, "relaxation": {"converged": true, "steps": 7, "energy_change_ev": -0.104, "largest_force_left_ev_per_angstrom": 0.034}, "structure_from_the_learned_potential": {"cubic_cell_side_angstrom": 10.236, "positions_angstrom": {"Al": [[6.084, 7.11, 1.323], [0.53, 4.107, 7.388], [0.712, 7.768, 8.779], [7.098, 1.589, 8.322], [1.51, 0.941, 2.004], [1.9, 8.175, 2.772], [9.385, 0.262, 0.08], [1.857, 9.846, 10.053], [4.64, 1.545, 2.464], [9.717, 6.198, 6.499], [9.314, 7.522, 1.103], [2.133, 4.415, 4.954]], "O": [[2.944, 1.946, 2.072], [3.716, 5.749, 9.651], [5.967, 3.41, 5.736], [8.217, 0.36, 8.941], [1.918, 9.444, 1.573], [4.502, 7.589, 7.724], [9.991, 6.835, 9.881], [6.826, 5.099, 3.711], [2.439, 8.034, 9.316], [6.184, 8.258, 2.711], [7.787, 6.6, 0.997], [3.334, 0.417, 9.718], [0.71, 4.555, 0.981], [8.434, 1.39, 1.258], [7.483, 2.882, 9.51], [10.225, 7.704, 7.185], [5.071, 7.823, 0.089], [5.929, 6.06, 6.194], [7.039, 1.666, 4.008], [0.731, 1.072, 0.44], [5.392, 1.453, 8.4], [5.878, 1.461, 1.182], [3.57, 3.087, 9.554], [5.232, 5.555, 1.68], [3.778, 4.888, 5.128], [0.841, 0.347, 6.029], [1.206, 8.729, 4.238], [4.527, 4.362, 7.562], [8.986, 9.706, 4.722], [4.76, 0.046, 3.35], [0.818, 5.122, 5.914], [7.234, 3.777, 1.534], [9.364, 4.922, 3.047], [3.573, 7.8, 3.054], [2.931, 1.499, 7.408], [9.351, 5.037, 7.86], [1.876, 4.68, 8.294], [1.93, 2.732, 5.348], [9.003, 9.191, 1.313], [8.637, 6.284, 5.184], [0.431, 2.405, 7.499], [7.63, 1.554, 6.64], [8.474, 3.594, 5.126], [4.902, 3.323, 2.777], [5.067, 8.365, 5.192], [7.015, 8.388, 6.996], [0.49, 0.926, 3.398], [0.321, 9.431, 9.186], [0.555, 6.97, 2.215], [1.855, 4.85, 3.246]], "Si": [[7.203, 2.304, 0.801], [3.856, 1.564, 8.76], [0.346, 10.036, 4.537], [0.536, 5.299, 2.396], [5.676, 7.641, 6.541], [3.398, 4.485, 8.656], [5.058, 4.703, 6.062], [8.333, 4.993, 4.308], [6.058, 4.423, 2.486], [7.255, 2.5, 5.353], [4.822, 8.664, 3.606], [3.981, 7.374, 9.249], [1.565, 1.732, 6.556]], "Y": [[8.89, 4.866, 10.016], [8.786, 9.558, 7.023], [3.136, 4.095, 1.466], [7.667, 10.166, 2.928]]}}, "structure_relaxed_by_dft": {"cubic_cell_side_angstrom": 10.236, "positions_angstrom": {"Al": [[6.075, 7.121, 1.34], [0.51, 4.081, 7.328], [0.718, 7.781, 8.778], [7.096, 1.589, 8.334], [1.517, 0.955, 2.006], [1.909, 8.166, 2.76], [9.396, 0.279, 0.088], [1.862, 9.867, 10.059], [4.662, 1.536, 2.509], [9.742, 6.217, 6.482], [9.317, 7.535, 1.096], [2.143, 4.41, 4.916]], "O": [[2.968, 1.966, 2.073], [3.669, 5.724, 9.661], [5.901, 3.384, 5.711], [8.217, 0.361, 8.949], [1.937, 9.456, 1.58], [4.506, 7.549, 7.732], [9.966, 6.85, 9.863], [6.839, 5.12, 3.718], [2.442, 8.023, 9.324], [6.185, 8.277, 2.716], [7.787, 6.608, 1.004], [3.349, 0.412, 9.716], [0.582, 4.545, 0.955], [8.45, 1.392, 1.268], [7.482, 2.88, 9.527], [10.227, 7.713, 7.192], [5.058, 7.8, 0.096], [5.941, 6.041, 6.201], [7.022, 1.666, 4.026], [0.754, 1.087, 0.439], [5.388, 1.476, 8.399], [5.898, 1.46, 1.23], [3.558, 3.092, 9.568], [5.242, 5.55, 1.693], [3.766, 4.939, 5.127], [0.916, 0.326, 6.004], [1.176, 8.696, 4.209], [4.519, 4.373, 7.567], [9.006, 9.737, 4.759], [4.702, 0.032, 3.379], [0.798, 5.107, 5.862], [7.246, 3.779, 1.55], [9.387, 4.912, 3.113], [3.577, 7.778, 3.045], [2.919, 1.542, 7.421], [9.365, 5.043, 7.844], [1.873, 4.639, 8.221], [1.974, 2.729, 5.309], [9.03, 9.2, 1.33], [8.63, 6.322, 5.197], [0.402, 2.384, 7.41], [7.618, 1.56, 6.652], [8.429, 3.621, 5.185], [4.914, 3.334, 2.791], [5.075, 8.344, 5.191], [7.007, 8.374, 7.007], [0.493, 0.912, 3.389], [0.33, 9.441, 9.2], [0.563, 6.949, 2.182], [1.87, 4.828, 3.176]], "Si": [[7.208, 2.306, 0.82], [3.85, 1.564, 8.756], [0.371, 10.029, 4.54], [0.517, 5.285, 2.381], [5.671, 7.621, 6.538], [3.376, 4.471, 8.644], [5.037, 4.703, 6.064], [8.332, 5.011, 4.351], [6.082, 4.428, 2.501], [7.227, 2.505, 5.374], [4.811, 8.656, 3.612], [3.973, 7.351, 9.252], [1.587, 1.735, 6.514]], "Y": [[8.875, 4.899, 9.988], [8.772, 9.549, 7.041], [3.21, 4.088, 1.462], [7.721, 10.185, 2.957]]}}, "run_times": ["a learned potential's quench at 7 K/ps in LAMMPS, 4 melts to a run, 4 runs (396 to 404 atoms): 4,110 to 4,287 s each on 4 vCPUs (AMD EPYC).", "a learned potential's quench of 6 small cells in LAMMPS (79 atoms): 180 s on 4 vCPUs (AMD EPYC).", "r²SCAN relaxation, 6 runs (79 to 82 atoms): 25 to 108 s each on 16 vCPUs (AMD EPYC, Intel Xeon).", "r²SCAN single point, 6 runs (79 to 82 atoms): 5 to 15 s each on 16 vCPUs (AMD EPYC, Intel Xeon).", "HSE06 single point, 6 runs (79 to 82 atoms): 11 to 28 s each on 16 vCPUs (AMD EPYC, Intel Xeon)."]}